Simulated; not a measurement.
{"formula": "Mn3Pd12Si", "space_group": "P4/mmm", "property": "magnetocrystalline anisotropy and orbital moments", "method": {"name": "r²SCAN with spin–orbit coupling, in the projected form, by second variation, summed by tetrahedra", "program": "dft", "known_error": "On 20 ferromagnetic metals in our tests, given their measured structures and orders, it had the measured easy direction for 16 and the anisotropy constant within a factor of two for 10, but another order can reverse its sign. r²SCAN has no unique form for spins that can tilt. On 60 random magnets with small cells, in the DFT code but with smearing, older PAW data and coarser k-meshes, the spin–orbit part in its multicollinear form, which we trust less, differed from the projected form's by a median of 21%, and had the other sign for 6. In the projected form, second variation came within 10% of self-consistent runs for 56 of the 58 of those that had both."}, "notes": ["These values belong to the calculated collinear order, which may well not be the real one, and another order would have others.", "The anisotropy is for 0 K, and includes the dipolar energy. We haven't tested the orbital moments against measurements.", "An element's sites are numbered as they come in the structure.", "The remaining notes are on the crystal's structure and ground state.", "r²SCAN can give a metal moments that are too large, or that the real one lacks, and can choose the wrong order."], "caution": "The crystal's structure or ground state is in some doubt; see the notes after the results.", "values": {"anisotropy_constant_MJ_per_m3": -0.4, "anisotropy_energy_meV_per_magnetic_atom": -0.2, "easy_plane_at_right_angles_to": "c", "direction_is_clear_of_the_k_point_error": true, "field_that_turns_it_out_of_the_plane_T": 1.4, "spin_magnetisation_T": 0.73, "orbital_moments_μB": {"spins along c": {"Mn1": 0.012, "Mn2": 0.012, "Pd1": 0.021, "Pd2": 0.001, "Pd3": 0.014, "Pd4": 0.019, "Pd5": 0.009}, "spins along a": {"Mn1": 0.012, "Mn2": 0.013, "Pd1": 0.026, "Pd2": 0.003, "Pd3": 0.015, "Pd4": 0.017, "Pd5": 0.004}}}, "structure": {"cell": {"a": 3.905, "c": 15.399}, "sites": [["Mn", "1a", 0, 0, 0], ["Mn", "2g", 0, 0, 0.2525], ["Pd", "1c", 0.5, 0.5, 0], ["Pd", "1d", 0.5, 0.5, 0.5], ["Pd", "2h", 0.5, 0.5, 0.2536], ["Pd", "4i", 0, 0.5, 0.1264], ["Pd", "4i", 0, 0.5, 0.3813], ["Si", "1b", 0, 0, 0.5]], "relaxed_in": "r²SCAN", "starting_structure": "a guess, made by putting other elements into a known structure and scaling its cell"}, "ground_state": {"method": "r²SCAN", "program": "dft", "energy_above_hull_meV_per_atom": 61, "magnetic_order": "ferromagnetic", "kind_of_order_is_decided_in_this_method": false}, "notes_on_the_results": {"notes": ["Spin–orbit coupling is added to the collinear state by second variation. In r²SCAN the spin moments within atomic spheres are Mn1 4.18, Mn2 4.19, Pd1 0.28, Pd2 0.07, Pd3 0.20, Pd4 0.24, Pd5 0.11 μB.", "The spins lie in the plane at right angles to c. Along c they cost 0.196 meV per magnetic atom more, so K = −0.40 MJ/m³, to within about 0.08 from the k-points and how they are summed.", "In meV per magnetic atom, the energy along a less that along c is made of −0.087 from spin–orbit coupling in second variation with smearing, −0.077 from removing the smearing and −0.032 from the dipolar fields between the atoms (without a sample's shape). Half the change in each element's spin–orbit energy is Mn +0.001, Pd −0.091, Si +0.001. That splits what two elements cause together equally between them, and would add up to the first part if second order were exact. The shares leave out what removing the smearing adds, so they are at best a rough guide to which element causes the anisotropy.", "Orbital moments are means over a site's atoms, projected on orthogonalised (Löwdin) atomic orbitals, in second variation, and positive where parallel to the atom's spin.", "As a magnet it has no easy axis, and so no magnetic hardness.", "The dipolar part is summed over the spin density of the run without spin–orbit coupling. It leaves out each atom's field on itself, taking an atom to be all the points that lie nearest to it.", "In its projected form, r²SCAN sees the spin density only along the direction that is being tested, so a tilt of the spins away from that direction has no exchange field.", "The finest k-mesh has 5,400 points. The directions' energies are summed on it by tetrahedra, which have no smearing but converge more slowly with the k-mesh. The density, the spin and orbital moments and the elements' shares have a Gaussian smearing of 0.1 eV. The PAW data and the cutoff, of 528 eV, are the defaults of the DFT code.", "The remaining notes are on the crystal's structure and ground state.", "The magnetic order is undecided, since the lowest states are too close to rank with confidence."]}, "run_times": {"this_property": ["r²SCAN single point (16 atoms, 200 k-points, spin-polarised): 25 s on 8 vCPUs (Intel Xeon).", "NumPy and SciPy, dipolar sum over the spin density: 7 s on 8 vCPUs (Intel Xeon).", "r²SCAN single point with force-theorem magnetic anisotropy, continued from the converged state, 2 runs (16 atoms, 200 k-points, spin-polarised): 4.0 min (1,600-point k-mesh for the non-self-consistent bands) and 8.9 min (5,400-point k-mesh for the non-self-consistent bands) on 8 vCPUs (Intel Xeon).", "Together these used 1.8 vCPU-hours."]}}